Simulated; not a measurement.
{"formula": "Hf3ZrIr12", "space_group": "P4/mmm", "property": "orbital make-up of the electronic states", "method": {"name": "r²SCAN, with Löwdin's projections of the states", "program": "our DFT code", "known_error": "In our tests on 61 crystals, our DFT code and VASP agreed within 0.05 eV on a centre and 1 point on a share nine times in ten, but another choice of orbitals often changes a share by 10 to 60% of itself, and typically moves a centre by 0.1 eV, or by 0.3 for an early metal's d and 0.7 for a metal's p."}, "notes": ["Our DFT code projects the states on free atoms' orbitals, made orthogonal by Löwdin's method, and our own script averages over energy, so counts and shares are approximate.", "A shell's centre is the mean energy of the middle 80% of its filled states, over all its element's atoms, and its marks are the means around their 10% and 90% points. Its count includes its share of the bonds, so a formally empty shell has one too.", "Energies are from the Fermi level, and states are counted down to −12 eV, or −17 for Hf 5d and Zr 4d. A shell may have gaps between its marks, so its centre is a mean and needn't be a level. Weight in a distant band can pull a mark far out, and the centre too.", "Densities of states are of both spins, and are converged to about 5%, except beside narrow peaks and in dips. Those at the Fermi level are averaged over about 0.1 eV, so beside a steep edge they take in its tail.", "The rest of the states lies in shells that aren't named, such as most elements' outer s, or in no orbital, as between the atoms. Most metals' empty p shells aren't projected on, so their neighbours' counts and shares take in part of that weight.", "These states are calculated without spin–orbit coupling, which would split Hf 5d and Ir 5d."], "structure": {"cell": {"a": 3.946, "c": 15.78}, "sites": [["Hf", "1a", 0, 0, 0], ["Hf", "2g", 0, 0, 0.2495], ["Zr", "1b", 0, 0, 0.5], ["Ir", "1c", 0.5, 0.5, 0], ["Ir", "1d", 0.5, 0.5, 0.5], ["Ir", "2h", 0.5, 0.5, 0.2497], ["Ir", "4i", 0, 0.5, 0.1248], ["Ir", "4i", 0, 0.5, 0.3742]], "relaxed_in": "r²SCAN", "starting_structure": "a guess, made by putting other elements into another crystal's structure, and relaxing or resizing it with learned potentials"}, "values": {"filled_shells": {"Hf 5d": {"electrons_per_atom": 3.1, "centre_eV": -3.3, "lower_mark_eV": -6.0, "upper_mark_eV": -0.6}, "Zr 4d": {"electrons_per_atom": 3.1, "centre_eV": -3.19, "lower_mark_eV": -5.9, "upper_mark_eV": -0.6}, "Ir 5d": {"electrons_per_atom": 7.9, "centre_eV": -3.03, "lower_mark_eV": -5.5, "upper_mark_eV": -0.8}}, "states_at_the_fermi_level_per_eV_per_atom": 0.67, "mean_states_per_eV_per_atom_in_ranges_from_the_fermi_level": {"−1.5 to 0 eV": 1.11, "−0.3 to 0 eV": 0.87, "0 to 0.3 eV": 0.53, "0 to 1.5 eV": 0.42}, "shares_at_the_fermi_level_percent": {"Ir 5d": 75, "Hf 5d": 8, "Zr 4d": 3, "the rest": 14}, "states_at_the_fermi_level_per_eV_per_atom_of_its_element": {"Hf 5d": 0.28, "Zr 4d": 0.31, "Ir 5d": 0.67}}, "ground_state": {"method": "r²SCAN", "program": "our DFT code", "energy_above_hull_meV_per_atom": 0, "magnetic_order": "none"}, "notes_on_the_results": {"notes": ["Within 1.5 eV of the Fermi level the density of states, per eV and atom and averaged over about 0.1 eV, is highest (1.55) at −1.10 eV. Within 1.5 eV of the Fermi level it is lowest (0.32) at +0.65 eV."]}, "run_times": {"this_property": ["Our DFT code, r²SCAN single point with density of states (16 atoms, 243 k-points, 1,445-point k-mesh for the density of states): 70 s on 16 vCPUs (Intel Xeon)."]}}